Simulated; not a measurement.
{"property": "how strain changes a point defect's energies", "host": "diamond", "formula": "C", "defect": "As on a site of C paired with an interstitial C", "symbol": "As_C–C_i", "method": "Plane-wave PAW DFT, in a supercell of 256 sites with one k-point away from Γ, Gaussian smearing of 0.01 eV and no symmetry, at 0 K and without vibrations, dispersion or spin–orbit coupling. Each charge starts from its own lowest site, structure and spin, which a search of many sites, rebonded shapes and random moves had found in r²SCAN and HSE06, without strain and with an older build. At the charge -1 the start is instead a lower state that another HSE06 run had found. Other low shapes or spins were tried again here, and any that came lower was taken. HSE06 relaxed the atoms to 0.005 eV/Å without strain, and to 0.01 at each strain of the series. DD-r²SCAN and r²SCAN each moved the atoms again, without strain. Each method has its own lattice and elastic constants, and its cutoff's middle is 390 eV in HSE06, 450 eV in DD-r²SCAN and 450 eV in r²SCAN. DD-r²SCAN is a dielectric-dependent global hybrid on r²SCAN, whose 17.3% of exact exchange is the inverse of r²SCAN's optical permittivity. G₀W₀ gives only the slope of the host's gap, on r²SCAN's orbitals and lattice and among 6×6×6 k-points. Each relaxed cell was searched for lower electronic states, with an open shell's net spin held. A strained one starts from the unstrained structure and magnetic order, so another form may come lower under strain. Dipoles come from the stress less the perfect supercell's, averaged over the defect's own symmetry. Charged formation energies have Kumagai and Oba's correction, with r²SCAN's static permittivity and its slope in the strain. Their dipoles take the band edge's own slope, in place of the program's estimated offset.", "known_error": "Against measurements, and as a share of their mean size, HSE06 missed the volumes of 12 dopants in Si, Ge, GaAs and diamond by 20% on average, the pressure shifts of 16 levels in Si, Ge, GaAs and InP by 19%, and the traceless dipoles of 6 defects in Si and diamond by 26%, with every clear sign right. Most of those levels' shifts are largely the band's own. No other host was checked, and so no oxide or nitride.", "definitions": "Strain and stress are positive in tension. The conventional cell's a lies along x and its b in the plane of x and y, and tensors are listed as xx, yy, zz, yz, xz and xy. The elastic dipole is minus the formation energy's slope in the strain, with the atoms' chemical potentials fixed. The relaxation volume is that energy's slope in the pressure, where 1 Å³ is 6.24 meV/GPa. It's the crystal's change of volume at a fixed number of sites. An atom's listed neighbours are only its nearest, and may leave out bonds that are over about a tenth longer. A charged defect's values depend on where its electrons go, and have the Fermi level tied to the valence band's top unless they name the conduction band. Where a strain splits either edge, dipoles and slopes take its mean, while the series takes the highest valence state and the lowest conduction one. Under biaxial strain the crystal is a film on the named plane with a free face, and under uniaxial stress a bar along the named direction with free sides, both by linear elasticity. Slopes are for the printed orientation under each equivalent plane or direction. The series takes at each sign the one that lowers the energy most, as if the defect could turn. Each charge is oriented and turned by itself, so the difference of two charges' printed slopes needn't be a level's.", "notes": ["At the charge +1: Another spin lay close in the search, so the spin is uncertain.", "By the search and further runs it can also take the charge +2, at which it wasn't strained."], "host_crystal": {"space_group": "Fd-3m", "a_b_c_Å": {"HSE06": [3.545, 3.545, 3.545], "DD-r²SCAN": [3.546, 3.546, 3.546], "r²SCAN": [3.56, 3.56, 3.56]}, "volume_per_atom_Å3": {"HSE06": 5.57, "DD-r²SCAN": 5.57, "r²SCAN": 5.64}, "bulk_modulus_GPa": {"HSE06": 471, "DD-r²SCAN": 471, "r²SCAN": 451}, "elastic_constants_in_HSE06_GPa": {"C11": 1138, "C12": 137, "C44": 609}, "band_gap_eV": {"HSE06": 5.33, "DD-r²SCAN": 5.62, "r²SCAN": 4.36}, "gap_under_pressure_meV_per_GPa": {"HSE06": 5.3, "DD-r²SCAN": 5.4, "r²SCAN": 5.1, "G₀W₀": 6.2}, "dipole_to_add_per_unit_charge_for_the_conduction_band_in_HSE06_eV": [2.5, 2.5, 2.5, 0.0, 0.0, 0.0]}, "states": [{"charge": 1, "net_spin_μB": 0, "structure_in_HSE06": {"point_group_within_0.04_Å": "m", "in_words": "One As has 4 C at 1.78 to 1.81 Å, and lies on a site of C, which in the perfect crystal has 4 neighbours at a mean 1.53 Å. One C has 3 C at 1.31 to 1.39 Å, and lies 0.68 Å from a site of C, which in the perfect crystal has 4 neighbours at a mean 1.53 Å. One C has 3 C at 1.31 to 1.42 Å, and lies 0.64 Å from a site of C, which in the perfect crystal has 4 neighbours at a mean 1.53 Å. The host's other largest moves are C by 0.43 Å. The largest moments, in μB, are 0.42 on C and -0.35 on C.", "nearest_atoms_Å": ["As 1.11 -0.02 1.11", "C -0.64 0.65 -0.64", "C -0.48 -0.64 -0.48", "C -1.56 1.09 -1.56", "C 0.23 1.28 0.23", "C 0.39 -1.12 -1.50", "C -1.50 -1.12 0.39", "C 2.21 -1.05 0.17", "C 0.17 -1.05 2.21", "C 2.18 0.98 2.18"]}, "Bader_charges_and_volumes_in_HSE06": "As +1.68 e and 8.0 Å³; C -0.05 e and 5.3 Å³; C -0.17 e and 5.5 Å³", "elastic_dipole_eV": {"HSE06": [46.3, 92.2, 46.3, -4.6, -2.3, -4.6], "DD-r²SCAN": [46.5, 93.8, 46.5, -4.5, -2.3, -4.5], "r²SCAN": [45.3, 91.9, 45.3, -4.5, -2.4, -4.5]}, "relaxation_volume_Å3": {"HSE06": 21.0, "DD-r²SCAN": 21.2, "r²SCAN": 21.6}, "relaxation_volume_with_the_Fermi_level_at_the_conduction_band_Å3": {"HSE06": 21.8, "DD-r²SCAN": 22.0, "r²SCAN": 22.4}, "slopes_of_the_formation_energy": {"meV_per_%_of_biaxial_strain": {"(0 0 1), (1 0 0)": {"HSE06": -1274, "DD-r²SCAN": -1300, "r²SCAN": -1275}, "(0 1 0)": {"HSE06": -704, "DD-r²SCAN": -721, "r²SCAN": -709}}, "meV_per_%_of_strain_under_uniaxial_stress": {"[1 1 0], [0 1 1]": {"HSE06": -584, "DD-r²SCAN": -598, "r²SCAN": -583}, "[1 -1 0], [0 1 -1]": {"HSE06": -677, "DD-r²SCAN": -689, "r²SCAN": -675}, "[1 0 -1]": {"HSE06": -372, "DD-r²SCAN": -380, "r²SCAN": -374}, "[1 0 1]": {"HSE06": -326, "DD-r²SCAN": -334, "r²SCAN": -325}}}}, {"charge": 0, "net_spin_μB": 1, "structure_in_HSE06": {"point_group_within_0.04_Å": "m", "in_words": "One As has 5 C at 1.78 to 2.00 Å, and lies 0.29 Å from a site of C, which in the perfect crystal has 4 neighbours at a mean 1.53 Å. One C has 3 C at 1.33 to 1.44 Å, and lies 0.68 Å from a site of C, which in the perfect crystal has 4 neighbours at a mean 1.53 Å. One C has 3 C at 1.33 to 1.40 Å, and lies 0.68 Å from a site of C, which in the perfect crystal has 4 neighbours at a mean 1.53 Å. The host's other largest moves are C by 0.52 Å. The largest moments, in μB, are 0.47 on C.", "nearest_atoms_Å": ["C -0.37 -0.61 -0.37", "C -0.62 0.67 -0.62", "As 0.99 -0.05 0.99", "C -1.55 1.09 -1.55", "C 0.22 1.38 0.22", "C -1.50 -1.12 0.37", "C 0.37 -1.11 -1.50", "C 2.21 -1.05 0.16", "C 0.16 -1.05 2.21", "C 2.13 0.96 2.13"]}, "Bader_charges_and_volumes_in_HSE06": "As +1.84 e and 7.5 Å³; C -0.28 e and 5.4 Å³; C -0.10 e and 5.4 Å³", "elastic_dipole_eV": {"HSE06": [43.5, 94.8, 43.5, -6.4, -5.4, -6.4], "DD-r²SCAN": [43.4, 96.5, 43.4, -6.5, -5.6, -6.5], "r²SCAN": [42.4, 94.6, 42.4, -6.4, -5.5, -6.4]}, "relaxation_volume_Å3": {"HSE06": 20.6, "DD-r²SCAN": 20.8, "r²SCAN": 21.3}, "slopes_of_the_formation_energy": {"meV_per_%_of_biaxial_strain": {"(0 0 1), (1 0 0)": {"HSE06": -1277, "DD-r²SCAN": -1303, "r²SCAN": -1279}, "(0 1 0)": {"HSE06": -641, "DD-r²SCAN": -654, "r²SCAN": -645}}, "meV_per_%_of_strain_under_uniaxial_stress": {"[1 1 0], [0 1 1]": {"HSE06": -568, "DD-r²SCAN": -579, "r²SCAN": -567}, "[1 -1 0], [0 1 -1]": {"HSE06": -697, "DD-r²SCAN": -711, "r²SCAN": -695}, "[1 0 -1]": {"HSE06": -372, "DD-r²SCAN": -381, "r²SCAN": -374}, "[1 0 1]": {"HSE06": -262, "DD-r²SCAN": -267, "r²SCAN": -262}}}}, {"charge": -1, "net_spin_μB": 0, "structure_in_HSE06": {"point_group_within_0.04_Å": "m", "in_words": "One As has 5 C at 1.89 to 1.93 Å and 1 C at 2.22 Å, and lies 0.41 Å from a site of C, which in the perfect crystal has 4 neighbours at a mean 1.53 Å. One C has 3 C at 1.33 to 1.49 Å and 1 As at 1.93 Å, and lies 0.51 Å from a site of C, which in the perfect crystal has 4 neighbours at a mean 1.53 Å. One C lies between the sites, with 3 C at 1.28 to 1.37 Å. A site of C, which in the perfect crystal has 4 neighbours at a mean 1.53 Å, is empty, with 1 As at 1.13 Å and 3 C at 1.56 to 1.61 Å from its middle. In all, the count of empty sites is 1, and that of guests and atoms off their own sites 5. The host's other largest moves are C by 0.34 Å, C by 0.34 Å and C by 0.32 Å.", "nearest_atoms_Å": ["C -0.73 -0.14 -1.18", "C -0.92 -0.69 0.02", "As 0.57 1.15 -0.57", "C -0.02 -0.69 0.92", "C 1.18 -0.14 0.73", "C -2.02 -1.46 0.31", "C -0.31 -1.46 2.02", "C -1.85 0.56 -1.80", "C 0.00 -1.25 -1.83", "C -0.98 1.50 0.98", "C -0.19 2.38 -1.78", "C 1.78 2.38 0.19", "C 1.81 0.41 -1.81", "C -1.14 -2.37 1.14"]}, "Bader_charges_and_volumes_in_HSE06": "As +1.85 e and 7.3 Å³; C -0.30 e and 5.6 Å³; C -0.02 e and 4.9 Å³", "elastic_dipole_eV": {"HSE06": [66.3, 62.0, 66.3, -11.1, -23.5, 11.1], "DD-r²SCAN": [66.9, 62.5, 66.9, -11.2, -24.2, 11.2], "r²SCAN": [65.7, 60.9, 65.7, -10.9, -23.9, 10.9]}, "relaxation_volume_Å3": {"HSE06": 22.1, "DD-r²SCAN": 22.3, "r²SCAN": 22.8}, "relaxation_volume_with_the_Fermi_level_at_the_conduction_band_Å3": {"HSE06": 21.2, "DD-r²SCAN": 21.4, "r²SCAN": 22.0}, "slopes_of_the_formation_energy": {"meV_per_%_of_biaxial_strain": {"(0 0 1), (1 0 0)": {"HSE06": -1123, "DD-r²SCAN": -1146, "r²SCAN": -1124}, "(0 1 0)": {"HSE06": -1177, "DD-r²SCAN": -1200, "r²SCAN": -1184}}, "meV_per_%_of_strain_under_uniaxial_stress": {"[1 1 0], [0 1 -1]": {"HSE06": -669, "DD-r²SCAN": -680, "r²SCAN": -665}, "[1 -1 0], [0 1 1]": {"HSE06": -444, "DD-r²SCAN": -455, "r²SCAN": -445}, "[1 0 -1]": {"HSE06": -820, "DD-r²SCAN": -839, "r²SCAN": -826}, "[1 0 1]": {"HSE06": -346, "DD-r²SCAN": -349, "r²SCAN": -342}}}}], "levels": [{"transition": "(+1/0)", "above_the_valence_band_eV": {"HSE06": 1.32, "DD-r²SCAN": 1.54, "r²SCAN": 0.91}, "growth_of_its_distance_from_the_valence_band_meV_per_GPa": {"HSE06": -2, "DD-r²SCAN": -2, "r²SCAN": -2}, "growth_of_its_distance_from_the_conduction_band_meV_per_GPa": {"HSE06": 8, "DD-r²SCAN": 8, "r²SCAN": 7}}, {"transition": "(0/-1)", "above_the_valence_band_eV": {"HSE06": 3.09, "DD-r²SCAN": 3.29, "r²SCAN": 2.51}, "growth_of_its_distance_from_the_valence_band_meV_per_GPa": {"HSE06": 9, "DD-r²SCAN": 9, "r²SCAN": 10}, "growth_of_its_distance_from_the_conduction_band_meV_per_GPa": {"HSE06": -4, "DD-r²SCAN": -4, "r²SCAN": -4}}], "agreement_of_the_methods": "Each of the defect's volumes and slopes has 3 methods. Of the 26 that aren't close to zero, they agree on every sign, and their range is a median 2% of the largest size. They agree on the order of the charges' volumes.", "series_in_HSE06": {"hydrostatic_pressure": {"volume_change_%": [-1.5, 0.0, 1.5], "pressure_GPa": [7.27, 0.0, -6.85], "band_gap_eV": [5.365, 5.327, 5.29], "charge_+1": {"change_in_formation_energy_meV": [936, 0, -911], "the_same_at_the_conduction_band_meV": [974, 0, -948], "mean_distance_from_As_to_its_4_nearest_C_Å": [1.783, 1.791, 1.799], "mean_distance_from_C_to_its_3_nearest_C_Å": [1.365, 1.369, 1.375]}, "charge_0": {"change_in_formation_energy_meV": [920, 0, -896], "mean_distance_from_As_to_its_4_nearest_C_Å": [1.809, 1.817, 1.826], "mean_distance_from_C_to_its_3_nearest_C_Å": [1.38, 1.385, 1.391]}, "charge_-1": {"change_in_formation_energy_meV": [986, 0, -962], "mean_distance_from_As_to_its_5_nearest_C_Å": [1.896, 1.905, 1.914], "mean_distance_from_C_to_its_3_nearest_C_Å": [1.372, 1.377, 1.382]}, "(+1/0)_above_the_valence_band_eV": [1.303, 1.319, 1.334], "(0/-1)_above_the_valence_band_eV": [3.154, 3.089, 3.023]}, "biaxial_strain_on_(0 0 1)_unless_another_is_named": {"strain_%": [-2.0, -1.0, 0.0, 1.0, 2.0], "stress_GPa": [-26.75, -12.89, 0.0, 11.97, 23.08], "volume_change_per_unit_strain": 1.76, "band_gap_eV": [5.068, 5.2, 5.327, 4.951, 4.59], "rise_of_the_valence_top_beyond_its_mean_slope_meV": [146, 69, 0, 130, 254], "what_spin–orbit_coupling_would_add_to_that_rise_meV": [0, 0, 0, -5, -5], "charge_+1": {"plane": ["(0 1 0)", "(0 1 0)", null, "(0 0 1)", "(0 0 1)"], "change_in_formation_energy_meV": [1589, 782, 0, -1148, -2299], "the_same_at_the_conduction_band_meV": [1330, 655, 0, -1524, -3036], "mean_distance_from_As_to_its_4_nearest_C_Å": [1.774, 1.783, 1.791, 1.801, 1.811], "mean_distance_from_C_to_its_3_nearest_C_Å": [1.358, 1.364, 1.369, 1.375, 1.381]}, "charge_0": {"plane": ["(0 1 0)", "(0 1 0)", null, "(0 0 1)", "(0 0 1)"], "change_in_formation_energy_meV": [1319, 650, 0, -1262, -2492], "mean_distance_from_As_to_its_4_nearest_C_Å": [1.798, 1.807, 1.817, 1.827, 1.837], "mean_distance_from_C_to_its_3_nearest_C_Å": [1.371, 1.378, 1.385, 1.391, 1.397]}, "charge_-1": {"plane": ["(0 0 1)", "(0 0 1)", null, "(0 1 0)", "(0 1 0)"], "change_in_formation_energy_meV": [2166, 1071, 0, -1295, -2559], "mean_distance_from_As_to_its_5_nearest_C_Å": [1.884, 1.894, 1.905, 1.915, 1.926], "mean_distance_from_C_to_its_3_nearest_C_Å": [1.365, 1.371, 1.377, 1.384, 1.391]}, "(+1/0)_above_the_valence_band_eV": [1.049, 1.187, 1.319, 1.206, 1.126], "(0/-1)_above_the_valence_band_eV": [3.936, 3.509, 3.089, 3.055, 3.021]}, "uniaxial_stress_along_[1 1 0]_unless_another_is_named": {"strain_%": [-1.0, 0.0, 1.0], "stress_GPa": [-12.67, 0.0, 11.93], "volume_change_per_unit_strain": 0.87, "band_gap_eV": [5.246, 5.327, 5.129], "rise_of_the_valence_top_beyond_its_mean_slope_meV": [52, 0, 63], "what_spin–orbit_coupling_would_add_to_that_rise_meV": [-4, 0, -4], "charge_+1": {"direction": ["[1 0 1]", null, "[1 -1 0]"], "change_in_formation_energy_meV": [380, 0, -612], "the_same_at_the_conduction_band_meV": [299, 0, -810], "mean_distance_from_As_to_its_4_nearest_C_Å": [1.787, 1.791, 1.797], "mean_distance_from_C_to_its_3_nearest_C_Å": [1.367, 1.369, 1.373]}, "charge_0": {"direction": ["[1 0 1]", null, "[1 -1 0]"], "change_in_formation_energy_meV": [265, 0, -694], "mean_distance_from_As_to_its_4_nearest_C_Å": [1.812, 1.817, 1.823], "mean_distance_from_C_to_its_3_nearest_C_Å": [1.382, 1.385, 1.388]}, "charge_-1": {"direction": ["[1 0 1]", null, "[1 0 -1]"], "change_in_formation_energy_meV": [298, 0, -882], "mean_distance_from_As_to_its_5_nearest_C_Å": [1.897, 1.905, 1.908], "mean_distance_from_C_to_its_3_nearest_C_Å": [1.375, 1.377, 1.381]}, "(+1/0)_above_the_valence_band_eV": [1.204, 1.319, 1.236], "(0/-1)_above_the_valence_band_eV": [3.121, 3.089, 2.9]}}, "run_times": ["r²SCAN relaxation and search for lower states of the perfect supercell, in the DFT code (256 atoms): 114 s on 8 vCPUs (AMD EPYC).", "r²SCAN relaxation, in the DFT code, 2 runs (257 atoms): 92 to 133 s each on 8 vCPUs (AMD EPYC 9755).", "HSE06 relaxation and search for lower states of the perfect supercell, in the DFT code (256 atoms): 571 s on 8 vCPUs (AMD EPYC).", "HSE06 relaxation, in the DFT code, 2 runs (257 atoms): 14 to 15 s each on one H100.", "HSE06 relaxation and search for lower states, in the DFT code, 3 runs (257 atoms): 25 to 28 s each on one H100.", "HSE06 relaxations and searches for lower states under strain of the perfect supercell, in the DFT code, 3 runs (256 atoms): 35 to 52 s each on one H200.", "HSE06 relaxations and searches for lower states under strain of the perfect supercell, in the DFT code, 3 runs (256 atoms): 32 to 60 s each on one H100.", "HSE06 relaxations and searches for lower states under strain, in the DFT code, 3 runs (257 atoms): 137 to 154 s each on one H100.", "DD-r²SCAN relaxation and search for lower states of the perfect supercell, in the DFT code (256 atoms): 37 s on one H200.", "DD-r²SCAN relaxation and search for lower states, in the DFT code, 3 runs (257 atoms): 34 to 39 s each on one H100.", "r²SCAN relaxation and search for lower states, in the DFT code, 3 runs (257 atoms): 188 to 278 s each on 8 vCPUs (AMD EPYC 9755)."]}